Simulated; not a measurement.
{"series": "Wet etching by HO₂⁻, as an oxidant, with 3 further water molecules: SiH₂(OH) bound to a larger piece of Si or SiGe", "what_changes": "the group that leaves", "about": "These values are gathered from the members' own records, and the series may have further members that aren't given here. A pair of members is compared in the methods that have both. The methods disagree on it if two put it in opposite orders, each by more than any stated margin, and it's otherwise too close to tell if one is within that margin. Signs are counted likewise. A percentage is null where the mean size is within the margin. Agreement between methods doesn't show that they're right.", "quantities": [{"quantity": "the free-energy barrier at 25 °C, in kJ/mol, as the largest rise from the separate reactants, their complex or an intermediate", "methods_and_checks": ["Each cluster is a free molecule, whose name gives the bond that breaks after a dash, or as atoms 1 and 2 of its SMILES, and one step's rate isn't a film's etch rate. The functionals' values are def2-TZVPD single points by PySCF 2.15.1, in SMD water unless another continuum is named, on B3LYP-D4's structures, which a learned potential proposed, and with B3LYP-D4's vibrations. Any CCSD(T) is Psi4 1.11's DLPNO, with MP2's correction to the basis limit and ωB97M-V's solvation. The separate reactants are the cluster alone, and the etchant with its waters, each at 1 mol/L but for water, which is pure. Every method's barrier is along the path whose top is the lowest found by ωB97M-V, though it may start from a minimum beside that path, and every method's highest free energy is on that same path, which needn't be the lowest by the other methods. These calculations missed their check against measurements. ωB97M-V's barriers are 13 kJ/mol (17%) off on average for molecules in water, and order 49 of 53 clearly different pairs rightly, but its differences are about as far off as the measured ones are large. Against films' etch rates it's 27 kJ/mol (30%) off for Si, Ge and their compounds, and 44 (54%) too low for metals' oxides. It orders only 24 of 35 clear pairs of films rightly, and wrongly makes nitride faster than silica in dilute HF, and Ge slower than Si in H₂O₂.", "In our oxidations by peroxides, ωB97M-V is on average 14 kJ/mol (about 12% of the barrier) above CCSD(T) at 100 highest saddles whose O–O is over 1.7 Å, by up to 49, but on average level with it at 292 shorter ones. So a barrier with a long O–O is probably too high, and its choice between two mechanisms with unlike O–O lengths is unreliable.", "The products' complex is the lowest oxidised form that was found, which may lie further steps beyond the last saddle."], "members": [{"member": "SiH₂(OH)–SiH₃", "note": "Oxidation in several steps.", "ωB97M-V": 31.4, "PBE0-D3(BJ)": 33.9, "r²SCAN-D4": 30.0, "LC-ωPBE-D3(BJ)": 57.1, "CCSD(T)": 33.8, "ωB97M-V in C-PCM": 24.5}, {"member": "SiH₂(OH)–SiH₂SiH₃", "note": "Oxidation in several steps.", "ωB97M-V": 29.9, "PBE0-D3(BJ)": 33.9, "r²SCAN-D4": 30.0, "LC-ωPBE-D3(BJ)": 55.1, "CCSD(T)": 34.7, "ωB97M-V in C-PCM": 24.3}, {"member": "SiH₂(OH)–SiH(SiH₃)₂", "note": "Oxidation in several steps.", "ωB97M-V": 31.0, "PBE0-D3(BJ)": 38.8, "r²SCAN-D4": 32.2, "LC-ωPBE-D3(BJ)": 46.2, "ωB97M-V in C-PCM": 27.4}, {"member": "SiH₂(OH)–Si(SiH₃)₃", "note": "Oxidation in several steps.", "ωB97M-V": 33.6, "PBE0-D3(BJ)": 45.3, "r²SCAN-D4": 39.1, "LC-ωPBE-D3(BJ)": 50.6, "ωB97M-V in C-PCM": 30.9}, {"member": "SiH₂(OH)–Si(SiH₃)₂GeH₃", "note": "Oxidation in several steps.", "ωB97M-V": 30.1, "PBE0-D3(BJ)": 35.7, "r²SCAN-D4": 30.0, "LC-ωPBE-D3(BJ)": 48.9, "ωB97M-V in C-PCM": 24.5}, {"member": "SiH₂(OH)–Si(SiH₃)(GeH₃)₂", "note": "Oxidation in several steps. Its record lists a doubt.", "ωB97M-V": 35.5, "PBE0-D3(BJ)": 38.3, "r²SCAN-D4": 32.9, "LC-ωPBE-D3(BJ)": 66.7, "ωB97M-V in C-PCM": 29.2}, {"member": "SiH₂(OH)–Si(GeH₃)₃", "note": "Oxidation in several steps.", "ωB97M-V": 31.4, "PBE0-D3(BJ)": 37.5, "r²SCAN-D4": 33.2, "LC-ωPBE-D3(BJ)": 50.7, "ωB97M-V in C-PCM": 26.0}, {"member": "SiH₂(OH)–Ge(SiH₃)₃", "note": "Oxidation in several steps.", "ωB97M-V": 34.4, "PBE0-D3(BJ)": 41.3, "r²SCAN-D4": 37.5, "LC-ωPBE-D3(BJ)": 52.5, "ωB97M-V in C-PCM": 29.6}, {"member": "SiH₂(OH)–Ge(GeH₃)₃", "note": "Oxidation in several steps.", "ωB97M-V": 33.5, "PBE0-D3(BJ)": 36.7, "r²SCAN-D4": 32.2, "LC-ωPBE-D3(BJ)": 57.5, "ωB97M-V in C-PCM": 29.1}], "agreement": {"margin": 4.0, "all methods": {"on_each_member's_sign": {"agree": 9, "disagree": 0}, "on_each_pair's_order": {"agree": 0, "disagree": 9, "too_close_to_tell": 27}}, "PBE0-D3(BJ) against ωB97M-V": {"on_each_member's_sign": {"agree": 9, "disagree": 0}, "on_each_pair's_order": {"agree": 4, "disagree": 0, "too_close_to_tell": 32}, "mean_difference": 5.62, "mean_absolute_difference_as_percent_of_the_mean_size": 17.4, "mean_absolute_difference_in_changes_between_members_as_percent_of_their_mean_size": null}, "r²SCAN-D4 against ωB97M-V": {"on_each_member's_sign": {"agree": 9, "disagree": 0}, "on_each_pair's_order": {"agree": 2, "disagree": 0, "too_close_to_tell": 34}, "mean_difference": 0.7, "mean_absolute_difference_as_percent_of_the_mean_size": 5.9, "mean_absolute_difference_in_changes_between_members_as_percent_of_their_mean_size": null}, "LC-ωPBE-D3(BJ) against ωB97M-V": {"on_each_member's_sign": {"agree": 9, "disagree": 0}, "on_each_pair's_order": {"agree": 5, "disagree": 0, "too_close_to_tell": 31}, "mean_difference": 21.6, "mean_absolute_difference_as_percent_of_the_mean_size": 66.9, "mean_absolute_difference_in_changes_between_members_as_percent_of_their_mean_size": null}, "ωB97M-V in C-PCM against ωB97M-V": {"on_each_member's_sign": {"agree": 9, "disagree": 0}, "on_each_pair's_order": {"agree": 5, "disagree": 0, "too_close_to_tell": 31}, "mean_difference": -5.03, "mean_absolute_difference_as_percent_of_the_mean_size": 15.6, "mean_absolute_difference_in_changes_between_members_as_percent_of_their_mean_size": null}, "CCSD(T) against ωB97M-V": {"on_each_member's_sign": {"agree": 2, "disagree": 0}, "on_each_pair's_order": {"agree": 0, "disagree": 0, "too_close_to_tell": 1}, "mean_difference": 3.6, "mean_absolute_difference_as_percent_of_the_mean_size": 11.7, "mean_absolute_difference_in_changes_between_members_as_percent_of_their_mean_size": null}}}, {"quantity": "the path's highest free energy above the separate reactants at 25 °C, in kJ/mol", "methods_and_checks": ["Each cluster is a free molecule, whose name gives the bond that breaks after a dash, or as atoms 1 and 2 of its SMILES, and one step's rate isn't a film's etch rate. The functionals' values are def2-TZVPD single points by PySCF 2.15.1, in SMD water unless another continuum is named, on B3LYP-D4's structures, which a learned potential proposed, and with B3LYP-D4's vibrations. Any CCSD(T) is Psi4 1.11's DLPNO, with MP2's correction to the basis limit and ωB97M-V's solvation. The separate reactants are the cluster alone, and the etchant with its waters, each at 1 mol/L but for water, which is pure. Every method's barrier is along the path whose top is the lowest found by ωB97M-V, though it may start from a minimum beside that path, and every method's highest free energy is on that same path, which needn't be the lowest by the other methods. These calculations missed their check against measurements. ωB97M-V's barriers are 13 kJ/mol (17%) off on average for molecules in water, and order 49 of 53 clearly different pairs rightly, but its differences are about as far off as the measured ones are large. Against films' etch rates it's 27 kJ/mol (30%) off for Si, Ge and their compounds, and 44 (54%) too low for metals' oxides. It orders only 24 of 35 clear pairs of films rightly, and wrongly makes nitride faster than silica in dilute HF, and Ge slower than Si in H₂O₂.", "In our oxidations by peroxides, ωB97M-V is on average 14 kJ/mol (about 12% of the barrier) above CCSD(T) at 100 highest saddles whose O–O is over 1.7 Å, by up to 49, but on average level with it at 292 shorter ones. So a barrier with a long O–O is probably too high, and its choice between two mechanisms with unlike O–O lengths is unreliable.", "The products' complex is the lowest oxidised form that was found, which may lie further steps beyond the last saddle."], "members": [{"member": "SiH₂(OH)–SiH₃", "ωB97M-V": 31.4, "PBE0-D3(BJ)": 32.0, "r²SCAN-D4": 25.8, "LC-ωPBE-D3(BJ)": 57.1, "CCSD(T)": 33.8, "ωB97M-V in C-PCM": 22.6}, {"member": "SiH₂(OH)–SiH₂SiH₃", "ωB97M-V": 29.9, "PBE0-D3(BJ)": 33.9, "r²SCAN-D4": 27.5, "LC-ωPBE-D3(BJ)": 55.1, "CCSD(T)": 34.7, "ωB97M-V in C-PCM": 24.3}, {"member": "SiH₂(OH)–SiH(SiH₃)₂", "ωB97M-V": 31.0, "PBE0-D3(BJ)": 36.2, "r²SCAN-D4": 27.9, "LC-ωPBE-D3(BJ)": 46.2, "ωB97M-V in C-PCM": 26.3}, {"member": "SiH₂(OH)–Si(SiH₃)₃", "ωB97M-V": 31.3, "PBE0-D3(BJ)": 37.0, "r²SCAN-D4": 29.0, "LC-ωPBE-D3(BJ)": 50.6, "ωB97M-V in C-PCM": 26.4}, {"member": "SiH₂(OH)–Si(SiH₃)₂GeH₃", "ωB97M-V": 30.1, "PBE0-D3(BJ)": 35.7, "r²SCAN-D4": 28.6, "LC-ωPBE-D3(BJ)": 48.9, "ωB97M-V in C-PCM": 24.3}, {"member": "SiH₂(OH)–Si(SiH₃)(GeH₃)₂", "ωB97M-V": 35.5, "PBE0-D3(BJ)": 38.3, "r²SCAN-D4": 32.2, "LC-ωPBE-D3(BJ)": 66.7, "ωB97M-V in C-PCM": 29.2}, {"member": "SiH₂(OH)–Si(GeH₃)₃", "ωB97M-V": 31.4, "PBE0-D3(BJ)": 35.8, "r²SCAN-D4": 29.9, "LC-ωPBE-D3(BJ)": 50.7, "ωB97M-V in C-PCM": 26.0}, {"member": "SiH₂(OH)–Ge(SiH₃)₃", "ωB97M-V": 34.4, "PBE0-D3(BJ)": 39.9, "r²SCAN-D4": 32.4, "LC-ωPBE-D3(BJ)": 52.5, "ωB97M-V in C-PCM": 28.3}, {"member": "SiH₂(OH)–Ge(GeH₃)₃", "ωB97M-V": 33.5, "PBE0-D3(BJ)": 36.7, "r²SCAN-D4": 31.1, "LC-ωPBE-D3(BJ)": 57.5, "ωB97M-V in C-PCM": 28.1}], "agreement": {"margin": 4.0, "all methods": {"on_each_member's_sign": {"agree": 9, "disagree": 0}, "on_each_pair's_order": {"agree": 2, "disagree": 4, "too_close_to_tell": 30}}, "PBE0-D3(BJ) against ωB97M-V": {"on_each_member's_sign": {"agree": 9, "disagree": 0}, "on_each_pair's_order": {"agree": 4, "disagree": 0, "too_close_to_tell": 32}, "mean_difference": 4.11, "mean_absolute_difference_as_percent_of_the_mean_size": 12.8, "mean_absolute_difference_in_changes_between_members_as_percent_of_their_mean_size": null}, "r²SCAN-D4 against ωB97M-V": {"on_each_member's_sign": {"agree": 9, "disagree": 0}, "on_each_pair's_order": {"agree": 4, "disagree": 0, "too_close_to_tell": 32}, "mean_difference": -2.68, "mean_absolute_difference_as_percent_of_the_mean_size": 8.4, "mean_absolute_difference_in_changes_between_members_as_percent_of_their_mean_size": null}, "LC-ωPBE-D3(BJ) against ωB97M-V": {"on_each_member's_sign": {"agree": 9, "disagree": 0}, "on_each_pair's_order": {"agree": 6, "disagree": 0, "too_close_to_tell": 30}, "mean_difference": 21.9, "mean_absolute_difference_as_percent_of_the_mean_size": 68.2, "mean_absolute_difference_in_changes_between_members_as_percent_of_their_mean_size": null}, "ωB97M-V in C-PCM against ωB97M-V": {"on_each_member's_sign": {"agree": 9, "disagree": 0}, "on_each_pair's_order": {"agree": 3, "disagree": 0, "too_close_to_tell": 33}, "mean_difference": -5.89, "mean_absolute_difference_as_percent_of_the_mean_size": 18.4, "mean_absolute_difference_in_changes_between_members_as_percent_of_their_mean_size": null}, "CCSD(T) against ωB97M-V": {"on_each_member's_sign": {"agree": 2, "disagree": 0}, "on_each_pair's_order": {"agree": 0, "disagree": 0, "too_close_to_tell": 1}, "mean_difference": 3.6, "mean_absolute_difference_as_percent_of_the_mean_size": 11.7, "mean_absolute_difference_in_changes_between_members_as_percent_of_their_mean_size": null}}}]}